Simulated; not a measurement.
{"formula": "La4Sn2As", "space_group": "I-42d", "property": "a calculation that gave no result", "of": {"calculation": "magnetocrystalline anisotropy", "settings": {"functional": "r2SCAN", "self-consistent": false}}, "method": {"name": "magnetocrystalline anisotropy, for the crystal as relaxed in r²SCAN", "program": "dft"}, "caution": "The crystal's structure or ground state is in some doubt; see the notes after the results.", "structure": {"cell": {"a": 9.613, "c": 9.744}, "sites": [["La", "16e", 0.0695, 0.1906, 0.3021], ["Sn", "8d", 0.3795, 0.25, 0.125], ["As", "4a", 0, 0, 0]], "relaxed_in": "r²SCAN", "starting_structure": "a guess, made by putting other elements into a structure that a learned potential had relaxed, and scaling its cell"}, "ground_state": {"method": "r²SCAN", "program": "dft", "energy_above_hull_meV_per_atom": 44, "magnetic_order": "ferromagnetic", "kind_of_order_is_decided_in_this_method": false}, "notes_on_the_results": {"notes": ["The anisotropy is not settled, since the spins' response to spin–orbit coupling could not be solved.", "The remaining notes are on the crystal's structure and ground state.", "The magnetic order is undecided, since the lowest states are too close to rank with confidence. DFT often gives a metal weak moments that the real one lacks, so this one's may not be real."]}, "run_times": {"this_calculation": ["r²SCAN single point with force-theorem magnetic anisotropy, stopped by an error (14 atoms, 5×5×5 k-mesh, spin-polarised): 4.6 min on 16 vCPUs (Intel Xeon)."]}}